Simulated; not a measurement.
{"formula": "SrPt2O4", "space_group": "P-1", "property": "Bader charges", "method": {"name": "r²SCAN, with Bader's analysis of the density", "program": "our DFT code", "known_error": "In our tests on over 100 crystals, our DFT code's and VASP's mean charges of an element differed by 0.01 e in the median, and by about 0.3 e at most, in perchlorates, where our DFT code's match a calculation with all the electrons."}, "notes": ["Sites are numbered by element in the order of the structure's list, and are given only where an element's atoms differ by 0.05 e or more.", "A Bader charge is not an oxidation state: in a salt it's usually smaller, and in an alloy it also counts how the atoms share the space.", "Our own script averages the atoms' charges, and gives any maximum of the density on a bond between two like atoms of a non-metal or metalloid to those atoms.", "Electrons between the atoms, as in an electride, count as an atom's unless the density has a maximum there.", "The values leave out spin–orbit coupling.", "The remaining notes are on the crystal's structure and ground state.", "Without a U, r²SCAN can turn an insulating oxide or halide with moments into a metal.", "r²SCAN can give a metal moments that are too large, or that the real one lacks, and can choose the wrong order."], "caution": "The crystal's structure or ground state is in some doubt; see the notes after the results.", "values": {"mean_charges_e": {"Sr": 1.64, "Pt": 1.18, "O": -1.0}, "charges_of_unlike_sites_e": {"Pt1": 1.58, "Pt2": 0.93, "Pt3": 1.04, "Pt4": 1.2, "O1": -1.05, "O2": -0.93, "O3": -1.01, "O4": -1.02}, "mean_basin_volumes_Å3": {"Sr": 16.5, "Pt": 15.2, "O": 11.6}}, "structure": {"cell": {"a": 5.606, "b": 6.19, "c": 6.697, "alpha": 116.61, "beta": 95.93, "gamma": 109.68}, "sites": [["Sr", "2i", 0.3682, 0.7453, 0.6406], ["Pt", "1a", 0, 0, 0], ["Pt", "1b", 0, 0, 0.5], ["Pt", "1c", 0, 0.5, 0], ["Pt", "1e", 0.5, 0.5, 0], ["O", "2i", 0.037, 0.3727, 0.229], ["O", "2i", 0.138, 0.8983, 0.2226], ["O", "2i", 0.3525, 0.3144, 0.6553], ["O", "2i", 0.367, 0.1511, 0.9802]], "relaxed_in": "r²SCAN", "starting_structure": "a guess, made by putting other elements into another crystal's structure, and relaxing or resizing it with learned potentials"}, "ground_state": {"method": "r²SCAN", "program": "our DFT code", "energy_above_hull_meV_per_atom": 0, "magnetic_order": "antiferromagnetic", "kind_of_order_is_decided_in_this_method": false}, "notes_on_the_results": {"notes": ["The remaining notes are on the crystal's structure and ground state.", "The magnetic order is undecided, since the lowest states are too close to rank with confidence.", "Spin–orbit coupling takes the ground state's density of states at the Fermi level from 0.20 to 0.26 per eV per atom.", "The moments vanish in a run with spin–orbit coupling, so the magnetic order that is given may exist only without it."]}, "run_times": {"this_property": ["Our DFT code, r²SCAN single point with Bader charges (28 atoms, 288 k-points, spin-polarised): 4.3 min on 16 vCPUs (AMD EPYC)."]}}